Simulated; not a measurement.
{"material": "P-1 Ca₂V₂O₇(100) on C2/m HgCdO₂(11-1)", "family": "junctions of semiconductors and insulators", "design": {"substrate": "HgCdO2", "film": "Ca2V2O7", "fit": 1}, "method": "One abrupt interface between two stoichiometric slabs in vacuum, at 0 K, with the film strained to the substrate. Indices are on the axes of each space group's standard setting. Each crystal was relaxed beforehand in r²SCAN+rVV10 in VASP. The learned potential PET-MAD ranked its faces and endings, and with D3 chose the arrangement, and but for magnetic metals and some other magnets set the film's thinning and inner displacements and each slab's far face, which DFT holds as they are. r²SCAN+rVV10 in our DFT code (PAW, 480 eV, dipole correction) relaxed up to 6 Å on each side of the interface, and the same atoms of each slab alone, for up to three pairs of endings. The values are those of the pair with the highest work of separation less the cost of its two cuts, which is the potential's less what the bare slabs gain in DFT. Band edges are those of the unstrained bulk crystals in HSE06, plus any spin–orbit shift from r²SCAN in VASP, lined up by the atoms' potentials in each slab's middle, and followed to the interface along any field there.", "check_against_measurements": {"summary": "The valence offsets were compared with published measurements on 103 pairs, whatever face was measured, and the conduction offsets on 40, many of them derived from measured gaps. They were 0.91 and 0.93 eV off (root mean square). Half of the valence offsets were within 0.38 eV, but 19 missed by over 1 eV, and the worst by 3.9 eV. Sorted afterwards, those with a face that is said to be made neutral by a partly filled plane, or with a warning of a field, did no better than predicting no change, and those with a gap of over 6 eV were about 1.2 eV off. The work and the dipole are unchecked. About a fifth of the library was added after this comparison: most of its magnets, ordered alloys and semimetals, every crystal of over 24 atoms, and those with Pr, Nd or a noble gas.", "properties": {"valence offset": {"bar": "missed, with a mean error in a change of 0.92 eV, against a bar of 0.35 and 1.76 for predicting no change", "least_change_taken_as_resolved": "0.95 eV"}, "conduction offset": {"bar": "missed, with a mean error in a change of 0.70 eV, against a bar of 0.35 and 1.42 for predicting no change", "least_change_taken_as_resolved": "0.95 eV"}}}, "known_limit": "Our DFT code often warns that a k-mesh, which is shifted off Γ, lacks the crystal's symmetry. For 107 bulk crystals with that warning, the HSE06 gaps were within 0.1 eV of VASP's. Its effect on the slabs is untested.", "warnings": ["Nothing tests how far the two crystals would react in time, or whether this interface could be grown. Other faces, endings or oxygen contents can give very different values."], "caution": "Some of these results are doubtful; see the notes after them.", "substrate": {"formula": "HgCdO2", "space_group": "C2/m", "lattice_lengths_A": [6.019, 3.463, 6.466], "face": "(11-1)", "cells_in_the_ending": 1, "outer_planes_before_relaxing": "O, HgCd at 0.6 Å, O at 1.1 Å, O at 2.8 Å", "on_the_relaxed_bare_face": "each element's outermost atom lies at a depth of 0.0 Å for O, 0.4 Å for Hg and 0.5 Å for Cd", "hse06_gap_eV": 1.85, "r2scan_rvv10_gap_without_spin_orbit_coupling_eV": 0.79, "spin_orbit_coupling_included": true, "bare_ionisation_energy_eV": 6.23, "bare_electron_affinity_eV": 4.38}, "film": {"formula": "Ca2V2O7", "space_group": "P-1", "lattice_lengths_A": [6.649, 6.915, 6.995], "face": "(100)", "cells_in_the_ending": 1, "outer_planes_before_relaxing": "O, O₂ at 0.7 Å, Ca₂VO at 1.2 Å, V at 1.6 Å", "on_the_relaxed_bare_face": "each element's outermost atom lies at a depth of 0.0 Å for O, 1.1 Å for Ca and 1.1 Å for V", "note": "The lattice lengths are the unstrained crystal's, and the bare levels the strained film's.", "hse06_gap_eV": 4.51, "r2scan_rvv10_gap_without_spin_orbit_coupling_eV": 3.19, "spin_orbit_coupling_included": false, "bare_ionisation_energy_eV": 8.06, "bare_electron_affinity_eV": 3.55}, "fit": "1 cell of Ca₂V₂O₇(100) on 2 of HgCdO₂(11-1), with [010] along [112], in 46.1 Å² and 152 atoms; the film is strained by −0.5% and −4.1% in the plane and +1.0% along its normal", "values": {"valence_offset_eV": -1.4, "conduction_offset_eV": 1.26, "work_of_separation_J_per_m2": 0.82, "shortest_distance_across_A": 2.34, "interface_dipole_eV": 0.43, "alignment": "straddling (type I), with the lower conduction edge in HgCdO₂ and the higher valence edge in HgCdO₂"}, "standard_errors": {}, "definitions": {"valence_offset_eV": "The film's valence edge less the substrate's.", "conduction_offset_eV": "The film's conduction edge less the substrate's.", "work_of_separation_J_per_m2": "The energy to part the interface into two relaxed slabs, with the film still strained.", "shortest_distance_across_A": "The shortest distance between an atom of the substrate and one of the film.", "interface_dipole_eV": "How far joining raises the film's levels against the substrate's, from where a common vacuum level puts them."}, "search": ["the learned potential PET-MAD, with D3's dispersion, relaxed 32 placings, and has a work of separation of 0.79 J/m² for this one", "HgCdO₂ ends, before relaxing and in one cell of its face, in O, HgCd at 0.6 Å, O at 1.1 Å, O at 2.8 Å", "Ca₂V₂O₇ ends, before relaxing and in one cell of its face, in O, O₂ at 0.7 Å, Ca₂VO at 1.2 Å, V at 1.6 Å"], "other_endings": [], "bonding": "shortest distance across 2.34 Å (O–Cd, the film's atom first); contacts within 1.17 times their covalent radii and 0.7 Å of both atoms' shortest: O–Cd 2.2 per nm² at 2.34 Å, Ca–O 4.3 per nm² at 2.40–2.65 Å", "structure": {"cell_A": [[-0.345, 6.635, 0.0], [-6.944, 0.0, 0.0], [0.0, 0.0, 60.48]], "symbols": "O Hg Cd O O Hg Cd O O Hg Cd O O Hg Cd O O Hg Cd O O Hg Cd O O Hg Cd O O Hg Cd O O Hg Cd O O Hg Cd O O Hg Cd O O Hg Cd O O Hg Cd O O Hg Cd O O Hg Cd O O Hg Cd O O O O V Ca Ca O V O O O O O O V O Ca Ca V O O O O O O V Ca Ca O V O O O O O O V O Ca Ca V O O O O O O V Ca Ca O V O O O O O O V O Ca Ca V O O O O O O V Ca Ca O V O O O O O O V O Ca Ca V O O O", "substrate_atoms": 64, "positions_from_the_learned_potential_A": [[-1.63, 5.25, 7.56], [-1.43, 0.54, 7.93], [-3.35, 3.95, 8.06], [-1.59, 2.47, 8.36], [-3.34, 4.14, 10.33], [-3.52, 6.04, 10.8], [-1.61, 2.71, 10.72], [-3.35, 1.31, 11.27], [-1.61, 3.07, 13.0], [-1.78, 4.97, 13.56], [-3.34, 1.65, 13.56], [-1.61, 0.24, 14.13], [-3.34, 2.07, 15.83], [-3.51, 3.97, 16.4], [-1.6, 0.66, 16.4], [-3.68, 5.88, 16.96], [-1.59, 1.08, 18.67], [-1.76, 2.98, 19.23], [-3.67, 6.3, 19.23], [-1.93, 4.88, 19.79], [-3.32, 0.08, 21.5], [-3.49, 1.99, 22.06], [-1.93, 5.3, 22.06], [-3.66, 3.89, 22.62], [-1.91, 5.69, 24.33], [-1.77, 0.93, 24.89], [-3.65, 4.32, 24.94], [-1.96, 2.82, 25.44], [-3.69, 4.8, 27.21], [-3.49, 0.08, 27.84], [-1.88, 3.15, 27.69], [-6.99, 1.66, 28.22], [-5.1, 5.25, 7.56], [-4.9, 0.54, 7.93], [-6.82, 3.95, 8.06], [-5.07, 2.47, 8.36], [-6.82, 4.14, 10.33], [-6.99, 6.04, 10.8], [-5.08, 2.71, 10.72], [-6.82, 1.31, 11.27], [-5.08, 3.07, 13.0], [-5.25, 4.97, 13.56], [-6.82, 1.65, 13.56], [-5.08, 0.24, 14.13], [-6.81, 2.07, 15.83], [-6.98, 3.97, 16.4], [-5.07, 0.66, 16.4], [-7.15, 5.88, 16.96], [-5.06, 1.08, 18.67], [-5.23, 2.98, 19.23], [-7.14, 6.3, 19.23], [-5.4, 4.88, 19.79], [-6.79, 0.08, 21.5], [-6.96, 1.99, 22.06], [-5.4, 5.3, 22.06], [-7.13, 3.89, 22.62], [-5.4, 5.68, 24.32], [-5.2, 0.93, 24.85], [-7.14, 4.22, 24.85], [-5.36, 2.82, 25.35], [-7.12, 4.53, 27.07], [-7.27, 6.42, 27.6], [-5.38, 3.22, 27.6], [-3.68, 2.02, 28.45], [-3.91, 0.22, 52.92], [-1.74, 5.01, 52.37], [-4.14, 3.51, 52.1], [-5.11, 0.44, 51.82], [-6.55, 3.59, 51.84], [-1.8, 0.61, 51.86], [-6.47, 1.34, 52.34], [-2.75, 4.08, 51.38], [-1.68, 2.79, 50.94], [-6.01, 5.64, 51.15], [-4.1, 1.06, 50.41], [-3.19, 5.07, 49.95], [-1.21, 0.45, 49.67], [-5.88, 3.08, 49.55], [-4.73, 1.94, 49.04], [-0.78, 4.72, 48.7], [-5.36, 5.27, 48.85], [-1.09, 2.42, 48.55], [-1.98, 5.84, 48.64], [-3.46, 2.66, 48.21], [-5.56, 0.86, 48.06], [-3.46, 5.53, 47.49], [-1.16, 0.21, 47.09], [-5.94, 4.78, 46.47], [-1.23, 3.2, 46.32], [-2.96, 6.42, 45.95], [-3.6, 3.23, 45.98], [-6.15, 0.4, 45.8], [-3.76, 0.95, 45.82], [-6.86, 3.78, 45.44], [-5.79, 2.53, 44.99], [-3.32, 5.18, 44.89], [-1.34, 0.52, 44.58], [-0.4, 4.65, 44.0], [-5.69, 6.62, 43.69], [-2.88, 2.64, 43.58], [-1.82, 1.38, 43.14], [-4.93, 4.2, 42.76], [-2.53, 4.76, 42.77], [-5.07, 1.93, 42.6], [-6.06, 5.38, 42.63], [-0.5, 1.95, 42.26], [-2.74, 0.38, 42.1], [-0.57, 4.95, 41.49], [-5.56, 6.27, 41.09], [-3.05, 4.2, 40.48], [-5.28, 2.62, 40.32], [-7.01, 5.84, 39.95], [-0.71, 2.64, 39.98], [-3.6, 6.45, 39.81], [-0.87, 0.37, 39.83], [-3.96, 3.2, 39.44], [-2.9, 1.94, 39.0], [-0.43, 4.6, 38.89], [-5.74, 6.57, 38.58], [-4.45, 4.07, 38.0], [-2.8, 6.03, 37.69], [-6.93, 2.06, 37.59], [-5.87, 0.8, 37.14], [-2.03, 3.62, 36.76], [-6.58, 4.18, 36.78], [-2.18, 1.35, 36.6], [-3.17, 4.79, 36.63], [-4.55, 1.37, 36.26], [-7.14, 6.44, 36.11], [-4.62, 4.36, 35.49], [-2.67, 5.68, 35.1], [-0.23, 3.8, 34.5], [-2.31, 1.99, 34.34], [-4.14, 5.32, 33.95], [-4.69, 2.1, 33.99], [-0.76, 6.04, 33.77], [-5.36, 6.42, 33.86], [-1.05, 2.72, 33.51], [-6.85, 1.57, 33.04], [-4.42, 4.07, 32.87], [-2.91, 6.2, 32.7], [-1.58, 3.6, 32.06], [-7.02, 5.8, 31.44], [-4.28, 1.61, 31.63], [-3.11, 0.4, 31.25], [-6.11, 3.48, 30.25], [-3.73, 3.65, 30.63], [-6.4, 1.22, 30.54], [-0.54, 4.35, 30.78], [-1.79, 1.15, 30.56], [-4.21, 5.92, 30.23], [-1.68, 4.52, 29.57]], "relaxed_positions_A": [[-1.63, 5.25, 7.56], [-1.43, 0.54, 7.93], [-3.35, 3.95, 8.06], [-1.59, 2.47, 8.36], [-3.34, 4.14, 10.33], [-3.52, 6.04, 10.8], [-1.61, 2.71, 10.72], [-3.35, 1.31, 11.27], [-1.61, 3.07, 13.0], [-1.78, 4.97, 13.56], [-3.34, 1.65, 13.56], [-1.61, 0.24, 14.13], [-3.34, 2.07, 15.83], [-3.51, 3.97, 16.4], [-1.6, 0.66, 16.4], [-3.68, 5.88, 16.96], [-1.59, 1.08, 18.67], [-1.76, 2.98, 19.23], [-3.67, 6.3, 19.23], [-1.93, 4.88, 19.79], [-3.32, 0.08, 21.5], [-3.49, 1.99, 22.06], [-1.93, 5.3, 22.06], [-3.66, 3.89, 22.62], [-1.91, 5.69, 24.34], [-1.78, 0.94, 24.89], [-3.65, 4.33, 24.92], [-1.96, 2.83, 25.44], [-3.7, 4.82, 27.22], [-3.5, 0.1, 27.85], [-1.89, 3.17, 27.68], [-6.98, 1.67, 28.23], [-5.1, 5.25, 7.56], [-4.9, 0.54, 7.93], [-6.82, 3.95, 8.06], [-5.07, 2.47, 8.36], [-6.82, 4.14, 10.33], [-6.99, 6.04, 10.8], [-5.08, 2.71, 10.72], [-6.82, 1.31, 11.27], [-5.08, 3.07, 13.0], [-5.25, 4.97, 13.56], [-6.82, 1.65, 13.56], [-5.08, 0.24, 14.13], [-6.81, 2.07, 15.83], [-6.98, 3.97, 16.4], [-5.07, 0.66, 16.4], [-7.15, 5.88, 16.96], [-5.06, 1.08, 18.67], [-5.23, 2.98, 19.23], [-7.14, 6.3, 19.23], [-5.4, 4.88, 19.79], [-6.79, 0.08, 21.5], [-6.96, 1.99, 22.06], [-5.4, 5.3, 22.06], [-7.13, 3.89, 22.62], [-5.4, 5.68, 24.33], [-5.2, 0.94, 24.85], [-7.14, 4.23, 24.84], [-5.36, 2.84, 25.36], [-7.12, 4.53, 27.07], [-7.27, 6.43, 27.6], [-5.38, 3.23, 27.59], [-3.69, 2.05, 28.48], [-3.9, 0.23, 52.92], [-1.74, 5.02, 52.36], [-4.13, 3.53, 52.1], [-5.1, 0.45, 51.81], [-6.54, 3.6, 51.83], [-1.8, 0.62, 51.86], [-6.47, 1.35, 52.34], [-2.75, 4.09, 51.37], [-1.68, 2.8, 50.93], [-6.0, 5.65, 51.14], [-4.1, 1.07, 50.41], [-3.18, 5.08, 49.95], [-1.2, 0.46, 49.67], [-5.87, 3.09, 49.55], [-4.72, 1.95, 49.04], [-0.77, 4.74, 48.7], [-5.36, 5.28, 48.85], [-1.08, 2.43, 48.54], [-1.97, 5.85, 48.63], [-3.45, 2.67, 48.21], [-5.56, 0.87, 48.05], [-3.46, 5.54, 47.48], [-1.16, 0.23, 47.08], [-5.93, 4.79, 46.47], [-1.23, 3.21, 46.31], [-2.95, 6.43, 45.94], [-3.59, 3.24, 45.97], [-6.15, 0.41, 45.8], [-3.75, 0.97, 45.82], [-6.85, 3.79, 45.43], [-5.79, 2.54, 44.99], [-3.32, 5.19, 44.89], [-1.34, 0.53, 44.57], [-0.39, 4.66, 43.99], [-5.69, 6.63, 43.68], [-2.88, 2.65, 43.58], [-1.81, 1.39, 43.14], [-4.92, 4.22, 42.75], [-2.52, 4.77, 42.77], [-5.07, 1.94, 42.59], [-6.06, 5.39, 42.63], [-0.49, 1.96, 42.25], [-2.74, 0.39, 42.1], [-0.56, 4.96, 41.48], [-5.55, 6.28, 41.09], [-3.04, 4.21, 40.47], [-5.28, 2.63, 40.31], [-7.0, 5.85, 39.95], [-0.7, 2.66, 39.98], [-3.6, 6.46, 39.8], [-0.86, 0.38, 39.82], [-3.96, 3.21, 39.43], [-2.89, 1.95, 38.99], [-0.42, 4.61, 38.89], [-5.73, 6.58, 38.58], [-4.44, 4.08, 38.0], [-2.79, 6.04, 37.69], [-6.93, 2.07, 37.58], [-5.87, 0.81, 37.14], [-2.03, 3.63, 36.75], [-6.57, 4.19, 36.77], [-2.17, 1.36, 36.59], [-3.16, 4.81, 36.63], [-4.54, 1.38, 36.26], [-7.13, 6.45, 36.1], [-4.61, 4.38, 35.49], [-2.66, 5.7, 35.09], [-0.22, 3.8, 34.51], [-2.33, 2.02, 34.34], [-4.13, 5.33, 33.94], [-4.7, 2.11, 33.98], [-0.75, 6.04, 33.76], [-5.36, 6.42, 33.85], [-1.05, 2.73, 33.52], [-6.86, 1.58, 33.05], [-4.39, 4.07, 32.86], [-2.9, 6.23, 32.71], [-1.57, 3.65, 32.09], [-7.02, 5.84, 31.43], [-4.3, 1.61, 31.63], [-3.11, 0.42, 31.25], [-6.11, 3.51, 30.27], [-3.72, 3.64, 30.61], [-6.41, 1.25, 30.52], [-0.53, 4.38, 30.78], [-1.79, 1.2, 30.58], [-4.18, 5.92, 30.23], [-1.68, 4.53, 29.57]], "largest_force_eV_per_A": 0.072}, "notes_on_the_results": {"warnings": ["In the joined cell, through much of the slab of Ca₂V₂O₇, some distances between neighbours have changed by about 0.3 Å beyond any strain, so it may no longer have the structure that is named."]}, "run_times": ["structure search with the learned potential PET-MAD and D3 (152 atoms): 316 s on 16 vCPUs (Intel Xeon).", "r²SCAN+rVV10 potentials and edges of a bulk crystal in our DFT code, 2 runs (4 to 22 atoms): 4 to 8 s each on 16 vCPUs (AMD EPYC).", "HSE06 band edges of a bulk crystal in our DFT code (4 atoms): 6 s on 16 vCPUs (AMD EPYC).", "HSE06 band edges of a bulk crystal in our DFT code (22 atoms): 12 s on 60 vCPUs (AMD EPYC).", "r²SCAN+rVV10 relaxation of a slab in our DFT code, 3 runs (64 to 152 atoms): 64 to 849 s each on 16 vCPUs (Intel Xeon).", "r²SCAN+rVV10 single point of a slab in our DFT code, 3 runs (64 to 152 atoms): 57 to 325 s each on 16 vCPUs (Intel Xeon)."]}